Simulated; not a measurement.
{"step": "CH3C(O)2CHC(CH3)O* → acac* + O*", "abbreviations": {"acac": "acetylacetonate, C5H7O2"}, "face": "Mo(111)", "method": "r²SCAN+rVV10 single points in two plane-wave PAW programs, our DFT code and VASP 6.6.1 (at 600 eV, mostly on its GW or hard potentials, with real-space projectors and from a rough start in RPBE), on a saddle and the minima on its two sides, as rev-vdW-DF2 made them from a learned potential's path. They share the slab of 84 atoms, the k-mesh and the smearing. Both values are without spin, so that they can be compared. rev-vdW-DF2 found no moment at the saddle, though r²SCAN may have a lower, magnetic state. The minima needn't be the lowest states of the reactants and products, and a star marks what is adsorbed. This tests the programs, and says nothing of the functional's own error.", "bonded": {"before": "C to 2 Mo; O to 2 Mo (×2); C to 1 Mo; O to 3 Mo", "top": "C to 2 Mo; O to 2 Mo (×2); C to 1 Mo; O to 3 Mo", "after": "C to 2 Mo; O to 2 Mo (×2); C to 1 Mo; O to 4 Mo"}, "top_above_the_minimum_before_it_eV": {"our DFT code": 0.209, "VASP": 0.211, "difference": "0.002 eV, 1.0% of their mean size"}, "top_above_the_minimum_after_it_eV": {"our DFT code": 0.186, "VASP": 0.189, "difference": "0.003 eV, 1.6% of their mean size"}, "run_times": ["r²SCAN+rVV10 single point on a slab in our DFT code, with a search for lower electronic states, 3 runs (99 atoms): 256 to 852 s each on 16 vCPUs (AMD EPYC, Intel Xeon)."]}